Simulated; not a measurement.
{"formula": "La2Pt8Sn", "space_group": "Amm2", "property": "orbital make-up of the electronic states", "method": {"name": "r²SCAN, with Löwdin's projections of the states", "program": "our DFT code", "known_error": "In our tests on 61 crystals, our DFT code and VASP agreed within 0.05 eV on a centre and 1 point on a share nine times in ten, but another choice of orbitals often changes a share by 10 to 60% of itself, and typically moves a centre by 0.1 eV, or by 0.3 for an early metal's d and 0.7 for a metal's p."}, "notes": ["Our DFT code projects the states on free atoms' orbitals, made orthogonal by Löwdin's method, and our own script averages over energy, so counts and shares are approximate.", "A shell's centre is the mean energy of the middle 80% of its filled states, over all its element's atoms, and its marks are the means around their 10% and 90% points. Its count includes its share of the bonds, so a formally empty shell has one too.", "Energies are from the Fermi level, and states are counted down to −12 eV, or −17 for La 5d, Sn 5s and Sn 5p. A shell may have gaps between its marks, so its centre is a mean and needn't be a level. Weight in a distant band can pull a mark far out, and the centre too.", "Densities of states are of both spins, and are converged to about 5%, except beside narrow peaks and in dips. Those at the Fermi level are averaged over about 0.1 eV, so beside a steep edge they take in its tail.", "The rest of the states lies in shells that aren't named, such as most elements' outer s, or in no orbital, as between the atoms. Most metals' empty p shells aren't projected on, so their neighbours' counts and shares take in part of that weight.", "The d shell of La is wide enough to take in part of the neighbours' states, so its weight in the filled states and at the Fermi level can be too high.", "The f shell of La is empty in the free atom, so its count is mixed in from other states, and its weight in the filled states and at the Fermi level depends much on the projection.", "These states are calculated without spin–orbit coupling, which would split Pt 5d and Sn 5p."], "values": {"filled_shells": {"La 5d": {"electrons_per_atom": 1.9, "centre_eV": -3.2, "lower_mark_eV": -6.0, "upper_mark_eV": -0.8}, "La 4f": {"electrons_per_atom": 0.2, "centre_eV": -2.2, "lower_mark_eV": -4.8, "upper_mark_eV": -0.5}, "Pt 5d": {"electrons_per_atom": 9.0, "centre_eV": -3.25, "lower_mark_eV": -5.4, "upper_mark_eV": -1.2}, "Sn 5s": {"electrons_per_atom": 1.3, "centre_eV": -8.44, "lower_mark_eV": -9.9, "upper_mark_eV": -3.3}, "Sn 5p": {"electrons_per_atom": 2.7, "centre_eV": -3.78, "lower_mark_eV": -6.3, "upper_mark_eV": -0.9}}, "states_at_the_fermi_level_per_eV_per_atom": 0.47, "mean_states_per_eV_per_atom_in_ranges_from_the_fermi_level": {"−1.5 to 0 eV": 0.79, "−0.3 to 0 eV": 0.48, "0 to 0.3 eV": 0.47, "0 to 1.5 eV": 0.46}, "shares_at_the_fermi_level_percent": {"Pt 5d": 64, "La 5d": 11, "Sn 5p": 6, "La 4f": 2, "Sn 5s": 1, "the rest": 17}, "states_at_the_fermi_level_per_eV_per_atom_of_its_element": {"La 5d": 0.28, "La 4f": 0.043, "Pt 5d": 0.41, "Sn 5s": 0.05, "Sn 5p": 0.31}}, "structure": {"cell": {"a": 4.326, "b": 18.047, "c": 5.606}, "sites": [["La", "4d", 0, 0.128, 0], ["Pt", "2a", 0, 0, 0.4412], ["Pt", "2b", 0.5, 0, 0.149], ["Pt", "4d", 0, 0.2039, 0.4844], ["Pt", "4e", 0.5, 0.1182, 0.455], ["Pt", "4e", 0.5, 0.2534, 0.2332], ["Sn", "2b", 0.5, 0, 0.7089]], "relaxed_in": "r²SCAN", "starting_structure": "a guess, made by putting other elements into a known structure and scaling its cell"}, "ground_state": {"method": "r²SCAN", "program": "our DFT code", "energy_above_hull_meV_per_atom": 27, "magnetic_order": "none"}, "notes_on_the_results": {"notes": ["Within 1.5 eV of the Fermi level the density of states, per eV and atom and averaged over about 0.1 eV, is highest (1.34) at the lower end of that range. Within 1.5 eV of the Fermi level it is lowest (0.33) at +0.65 eV."]}, "run_times": {"this_property": ["Our DFT code, r²SCAN single point with density of states (11 atoms, 392 k-points, 2,160-point k-mesh for the density of states): 1.8 min on 16 vCPUs (AMD EPYC)."]}}